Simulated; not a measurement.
{"series": "Paramagnetic Ni on a site of a group-IV crystal, at the charge -1, with S = 3/2", "what_changes": "the host or the site, and with them perhaps the atom that holds the spin", "about": "These values are gathered from the members' own records, and the series may have further members that aren't given here. A pair of members is compared in the methods that have both. The methods disagree on it if two put it in opposite orders, each by more than any stated margin, and it's otherwise too close to tell if one is within that margin. Signs are counted likewise. A percentage is null where the mean size is within the margin. Agreement between methods doesn't show that they're right.", "quantities": [{"quantity": "the isotropic hyperfine coupling of ⁶¹Ni, in MHz", "methods_and_checks": ["These are calculated by DFT in VASP, in HSE06, a dielectric-dependent PBE0, r²SCAN and PBEsol, all at HSE06's static structure, with no spin–orbit coupling. Even in the hybrids, a small isotropic part can be off by tens of per cent or more for that reason, as each record's tests on radicals show. Each cell has one k-point. For the same spin density a coupling goes as 1/S. Against measured couplings, HSE06's median error in size was 7% for nuclei other than transition-metal guests' own, which passed our check, and 39% for those, which missed it: d³ and d⁵ ions were too small, and the d⁷ and d⁸ ions of Co, Ni and Cu too large."], "members": [{"member": "Ni_C(-1) in diamond", "note": "the PAW file's error in its metal's a is large", "HSE06": 33.3, "DD-PBE0": 29.6, "r²SCAN": 31.3, "PBEsol": 15.8}, {"member": "Ni_Si(-1) in 3C-SiC", "note": "its own record has a further note; the PAW file's error in its metal's a is large", "HSE06": 39.5, "DD-PBE0": 33.9, "r²SCAN": 30.6, "PBEsol": 18.8}, {"member": "Ni_Si(-1) in 4H-SiC", "note": "on the hexagonal site of Si; the PAW file's error in its metal's a is large", "HSE06": 39.0, "DD-PBE0": 32.6, "r²SCAN": 30.9, "PBEsol": 20.3}], "agreement": {"margin": 1.0, "all methods": {"on_each_member's_sign": {"agree": 3, "disagree": 0}, "on_each_pair's_order": {"agree": 0, "disagree": 1, "too_close_to_tell": 2}}, "DD-PBE0 against HSE06": {"on_each_member's_sign": {"agree": 3, "disagree": 0}, "on_each_pair's_order": {"agree": 2, "disagree": 0, "too_close_to_tell": 1}, "mean_difference": -5.23, "mean_absolute_difference_as_percent_of_the_mean_size": 14.0, "mean_absolute_difference_in_changes_between_members_as_percent_of_their_mean_size": 43.5}, "r²SCAN against HSE06": {"on_each_member's_sign": {"agree": 3, "disagree": 0}, "on_each_pair's_order": {"agree": 0, "disagree": 0, "too_close_to_tell": 3}, "mean_difference": -6.33, "mean_absolute_difference_as_percent_of_the_mean_size": 17.0, "mean_absolute_difference_in_changes_between_members_as_percent_of_their_mean_size": 111.3}, "PBEsol against HSE06": {"on_each_member's_sign": {"agree": 3, "disagree": 0}, "on_each_pair's_order": {"agree": 2, "disagree": 0, "too_close_to_tell": 1}, "mean_difference": -19.0, "mean_absolute_difference_as_percent_of_the_mean_size": 50.9, "mean_absolute_difference_in_changes_between_members_as_percent_of_their_mean_size": 51.6}}}, {"quantity": "the net spin in the space that is nearer to the guest than to any other atom, in electrons", "methods_and_checks": ["These are calculated by DFT in VASP, in HSE06, a dielectric-dependent PBE0, r²SCAN and PBEsol, all at HSE06's static structure, with no spin–orbit coupling. Even in the hybrids, a small isotropic part can be off by tens of per cent or more for that reason, as each record's tests on radicals show. Each cell has one k-point. For the same spin density a coupling goes as 1/S. Against measured couplings, HSE06's median error in size was 7% for nuclei other than transition-metal guests' own, which passed our check, and 39% for those, which missed it: d³ and d⁵ ions were too small, and the d⁷ and d⁸ ions of Co, Ni and Cu too large."], "members": [{"member": "Ni_C(-1) in diamond", "note": "the PAW file's error in its metal's a is large", "HSE06": 1.45, "DD-PBE0": 1.387, "r²SCAN": 1.335, "PBEsol": 1.222}, {"member": "Ni_Si(-1) in 3C-SiC", "note": "its own record has a further note; the PAW file's error in its metal's a is large", "HSE06": 1.722, "DD-PBE0": 1.597, "r²SCAN": 1.545, "PBEsol": 1.243}, {"member": "Ni_Si(-1) in 4H-SiC", "note": "on the hexagonal site of Si; the PAW file's error in its metal's a is large", "HSE06": 1.735, "DD-PBE0": 1.625, "r²SCAN": 1.578, "PBEsol": 1.381}], "agreement": {"margin": 0.02, "all methods": {"on_each_member's_sign": {"agree": 3, "disagree": 0}, "on_each_pair's_order": {"agree": 2, "disagree": 0, "too_close_to_tell": 1}}, "DD-PBE0 against HSE06": {"on_each_member's_sign": {"agree": 3, "disagree": 0}, "on_each_pair's_order": {"agree": 2, "disagree": 0, "too_close_to_tell": 1}, "mean_difference": -0.0993, "mean_absolute_difference_as_percent_of_the_mean_size": 6.1, "mean_absolute_difference_in_changes_between_members_as_percent_of_their_mean_size": 21.8}, "r²SCAN against HSE06": {"on_each_member's_sign": {"agree": 3, "disagree": 0}, "on_each_pair's_order": {"agree": 2, "disagree": 0, "too_close_to_tell": 1}, "mean_difference": -0.15, "mean_absolute_difference_as_percent_of_the_mean_size": 9.2, "mean_absolute_difference_in_changes_between_members_as_percent_of_their_mean_size": 21.8}, "PBEsol against HSE06": {"on_each_member's_sign": {"agree": 3, "disagree": 0}, "on_each_pair's_order": {"agree": 2, "disagree": 0, "too_close_to_tell": 1}, "mean_difference": -0.354, "mean_absolute_difference_as_percent_of_the_mean_size": 21.6, "mean_absolute_difference_in_changes_between_members_as_percent_of_their_mean_size": 88.1}}}]}